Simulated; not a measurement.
{"material": "Fm-3m Cu(110) on I-42d CuInSe₂(110)", "family": "metals on semiconductors and insulators", "design": {"substrate": "CuInSe2", "film": "Cu", "fit": 1}, "method": "One abrupt interface between two stoichiometric slabs in vacuum, at 0 K, with the film strained to the substrate. Indices are on the axes of each space group's standard setting. Each crystal was relaxed beforehand in r²SCAN+rVV10 in VASP. The learned potential PET-MAD ranked its faces and endings, and with D3 chose the arrangement, and but for magnetic metals and some other magnets set the film's thinning and inner displacements and each slab's far face, which DFT holds as they are. r²SCAN+rVV10 in our DFT code (PAW, 480 eV, dipole correction) relaxed up to 6 Å on each side of the interface, and the same atoms of each slab alone, for up to three pairs of endings. The values are those of the pair with the highest work of separation less the cost of its two cuts, which is the potential's less what the bare slabs gain in DFT. Band edges are those of the unstrained bulk crystals in HSE06, plus any spin–orbit shift from r²SCAN in VASP, lined up by the atoms' potentials in each slab's middle, and followed to the interface along any field there.", "check_against_measurements": {"summary": "The barriers were compared with published measurements on 249 pairs, whatever face was measured and with a pair's two barriers related by its measured gap, and were 0.45 eV off for electrons and 0.53 for holes (root mean square), with the largest misses on wide gaps. Their differences between two substrates under one metal beat predicting none, though for electrons only narrowly without the gaps of over 5 eV, but those between two metals on one substrate didn't: they were 0.44 eV off against 0.38, though 70% of those measured at 0.2 eV or more had the right sign. The works were compared with those of 62 pairs, mostly from liquid drops on ceramics or glass and then raised by 28% (the median by which the solid metals' calculated surface energies exceed their liquids' measured surface tensions), and were 0.76 J/m² too high on average, most of all on nitrides, SiC and diamond, and their differences were worse than predicting none (1.04 against 0.54 J/m²). The dipole is unchecked. Where two metals' barriers were calculated to differ by 0.65 eV or more, the measured difference was typically a third of that, so a ranking of metals is the calculation's, and may not hold in real contacts. The 25 electron barriers that were calculated at 0.6 eV or less, with 1.5 eV or more for holes, were 0.5 eV too low on average. About a fifth of the library was added after this comparison: most of its magnets, ordered alloys and semimetals, every crystal of over 24 atoms, and those with Pr, Nd or a noble gas. Eleven electron barriers with those metals, seven of them Cr's, were then 0.77 eV off, or 0.43 without Cr on BN, which was 2.2 eV too low. Three more were stopped unfinished.", "properties": {"electron barrier": {"bar": "missed, with an error in a change of substrate of 0.63 eV, against a bar of 0.40 and 1.31 for predicting no change", "least_change_taken_as_resolved": "0.65 eV"}, "hole barrier": {"bar": "missed, with an error in a change of substrate of 0.80 eV, against a bar of 0.40 and 1.71 for predicting no change", "least_change_taken_as_resolved": "0.8 eV"}}, "failed": {"a barrier's change between two metals on one substrate": "an error of 0.44 eV, against a bar of 0.40 and 0.38 for predicting no change", "work of separation": "an error in a change of 1.04 J/m², against a bar of 0.45 and 0.54 for predicting no change"}}, "known_limit": "Against measurements of liquid metals on crystals with a gap, this method's works of separation did worse than predicting no change. They are those of ideal, clean faces, and can be many times the measured ones, above all on diamond, SiC and nitrides. Our DFT code often warns that a k-mesh, which is shifted off Γ, lacks the crystal's symmetry. For 107 bulk crystals with that warning, the HSE06 gaps were within 0.1 eV of VASP's. Its effect on the slabs is untested.", "warnings": ["Nothing tests how far the two crystals would react in time, or whether this interface could be grown. Other faces, endings or oxygen contents can give very different values."], "caution": "Some of these results are doubtful; see the notes after them.", "substrate": {"formula": "CuInSe2", "space_group": "I-42d", "lattice_lengths_A": [5.786, 5.786, 11.613], "face": "(110)", "cells_in_the_ending": 1, "outer_planes_before_relaxing": "CuInSe₂, CuInSe₂ at 2.2 Å", "on_the_relaxed_bare_face": "each element's outermost atom lies at a depth of 0.0 Å for Se, 0.8 Å for In and 0.9 Å for Cu", "hse06_gap_eV": 0.74, "r2scan_rvv10_gap_without_spin_orbit_coupling_eV": 0.03, "spin_orbit_coupling_included": true, "bare_ionisation_energy_eV": 5.54, "bare_electron_affinity_eV": 4.8}, "film": {"formula": "Cu", "space_group": "Fm-3m", "lattice_lengths_A": [3.569, 3.569, 3.569], "face": "(110)", "cells_in_the_ending": 1, "outer_planes_before_relaxing": "Cu, Cu at 1.3 Å, Cu at 2.5 Å", "note": "The lattice lengths are the unstrained crystal's, and the bare levels the strained film's.", "bare_work_function_eV": 4.54}, "fit": "11 cells of Cu(110) on 2 of CuInSe₂(110), with [3-3-2] along [1-10], in 95.0 Å² and 198 atoms; the film is strained by −1.9% and −2.2% in the plane and +2.1% along its normal", "values": {"electron_barrier_eV": -0.07, "hole_barrier_eV": 0.82, "work_of_separation_J_per_m2": 1.52, "shortest_distance_across_A": 2.31, "interface_dipole_eV": -0.19}, "standard_errors": {"electron_barrier_eV": 0.2, "hole_barrier_eV": 0.2, "interface_dipole_eV": 0.2}, "definitions": {"electron_barrier_eV": "The substrate's conduction edge less the Fermi level.", "hole_barrier_eV": "The Fermi level less the substrate's valence edge.", "work_of_separation_J_per_m2": "The energy to part the interface into two relaxed slabs, with the film still strained.", "shortest_distance_across_A": "The shortest distance between an atom of the substrate and one of the film.", "interface_dipole_eV": "How far joining raises the film's levels against the substrate's, from where a common vacuum level puts them.", "standard_errors": "Rough allowances for tied endings, a field in a slab, charge in r²SCAN's bands or a semimetal's gap on the k-mesh. They aren't statistical, and leave out the method's own error."}, "search": ["the learned potential PET-MAD, with D3's dispersion, relaxed 32 placings, and has a work of separation of 1.70 J/m² for this one", "CuInSe₂ ends, before relaxing and in one cell of its face, in CuInSe₂, CuInSe₂ at 2.2 Å"], "other_endings": [], "bonding": "shortest distance across 2.31 Å (Cu–Se, the film's atom first); contacts within 1.17 times their covalent radii and 0.7 Å of both atoms' shortest: Cu–Se 12.6 per nm² at 2.31–2.82 Å, Cu–Cu 10.5 per nm² at 2.42–2.71 Å, Cu–In 10.5 per nm² at 2.59–2.78 Å", "structure": {"cell_A": [[4.713, 6.689, 0.0], [-9.493, 6.689, 0.0], [0.0, 0.0, 48.0]], "symbols": "Se Cu In Se Se Cu In Se Se Cu In Se Se Cu In Se Se Cu In Se Se Cu In Se Se Cu In Se Se Cu In Se Se Cu In Se Se Cu In Se Se Cu In Se Se Cu In Se Se Cu In Se Se Cu In Se Se Cu In Se Se Cu In Se Se Cu In Se Se Cu In Se Se Cu In Se Se Cu In Se Se Cu In Se Se Cu In Se Cu Cu Cu Cu Cu Cu Cu Cu Cu Cu Cu Cu Cu Cu Cu Cu Cu Cu Cu Cu Cu Cu Cu Cu Cu Cu Cu Cu Cu Cu Cu Cu Cu Cu Cu Cu Cu Cu Cu Cu Cu Cu Cu Cu Cu Cu Cu Cu Cu Cu Cu Cu Cu Cu Cu Cu Cu Cu Cu Cu Cu Cu Cu Cu Cu Cu Cu Cu Cu Cu Cu Cu Cu Cu Cu Cu Cu Cu Cu Cu Cu Cu Cu Cu Cu Cu Cu Cu Cu Cu Cu Cu Cu Cu Cu Cu Cu Cu Cu Cu Cu Cu Cu Cu Cu Cu Cu Cu Cu Cu", "substrate_atoms": 88, "positions_from_the_learned_potential_A": [[-4.78, 10.77, 7.31], [-6.83, 9.76, 8.03], [-1.91, 6.52, 8.01], [-6.94, 7.62, 7.14], [1.19, 4.34, 9.36], [-6.18, 6.82, 9.25], [-3.58, 9.95, 9.46], [-3.76, 7.38, 9.59], [-7.21, 7.45, 11.36], [4.7, 6.68, 11.46], [2.36, 3.38, 11.48], [-4.69, 10.96, 11.61], [-3.51, 7.63, 13.4], [-1.2, 3.34, 13.53], [-5.94, 6.69, 13.53], [1.1, 4.08, 13.65], [-4.84, 10.77, 15.45], [2.36, 3.34, 15.57], [0.0, 0.0, 15.57], [-7.06, 7.63, 15.7], [1.24, 4.28, 17.5], [-5.94, 6.69, 17.62], [-3.59, 10.03, 17.62], [-3.65, 7.42, 17.74], [-7.2, 7.42, 19.54], [0.0, 0.0, 19.66], [2.36, 3.34, 19.66], [-4.7, 10.97, 19.79], [-3.51, 7.63, 21.59], [-1.2, 3.34, 21.71], [-5.94, 6.69, 21.71], [1.1, 4.08, 21.83], [-4.99, 10.81, 23.48], [2.28, 3.3, 23.78], [4.66, 6.72, 23.82], [-7.06, 7.61, 23.9], [1.09, 4.33, 25.57], [-5.78, 6.69, 25.7], [-3.71, 9.91, 25.52], [-3.48, 7.36, 26.0], [-6.33, 7.66, 27.91], [-8.47, 6.56, 28.22], [1.83, 4.24, 28.04], [-4.86, 11.19, 27.49], [-2.39, 4.08, 7.31], [0.28, 9.76, 8.03], [-9.01, 6.52, 8.01], [0.16, 7.62, 7.14], [-5.91, 4.34, 9.36], [0.92, 6.82, 9.25], [-1.19, 3.27, 9.46], [3.34, 7.38, 9.59], [-0.11, 7.45, 11.36], [-2.4, 6.68, 11.46], [-4.74, 3.38, 11.48], [-2.3, 4.27, 11.61], [-1.12, 0.94, 13.4], [-3.59, 10.03, 13.53], [1.16, 6.69, 13.53], [-1.29, 10.77, 13.65], [-2.45, 4.08, 15.45], [-0.03, 10.03, 15.57], [-2.39, 6.69, 15.57], [0.05, 7.63, 15.7], [-5.86, 4.28, 17.5], [1.16, 6.69, 17.62], [-1.2, 3.34, 17.62], [3.46, 7.42, 17.74], [-0.1, 7.42, 19.54], [-2.39, 6.69, 19.66], [-0.03, 10.03, 19.66], [-2.31, 4.28, 19.79], [-1.12, 0.94, 21.59], [-3.59, 10.03, 21.71], [1.16, 6.69, 21.71], [-1.29, 10.77, 21.83], [-2.49, 4.08, 23.55], [-0.04, 10.0, 23.75], [-2.34, 6.67, 23.75], [0.1, 7.62, 23.92], [-6.05, 4.3, 25.51], [1.33, 6.73, 25.83], [-1.32, 3.31, 25.74], [3.61, 7.45, 26.11], [0.05, 7.21, 27.91], [-2.21, 6.2, 28.13], [-1.36, 10.47, 28.04], [-3.09, 4.08, 27.46], [-4.22, 4.87, 40.86], [-4.02, 7.0, 39.68], [-4.22, 4.88, 38.37], [-4.01, 7.01, 37.11], [-4.22, 4.88, 35.85], [-4.01, 7.0, 34.58], [-4.22, 4.88, 33.31], [-4.02, 6.98, 32.05], [-4.23, 4.88, 30.7], [-4.11, 7.1, 29.47], [-2.49, 1.83, 40.86], [-2.28, 3.96, 39.68], [-2.49, 1.84, 38.37], [-2.28, 3.97, 37.11], [-2.49, 1.84, 35.85], [-2.28, 3.97, 34.58], [-2.49, 1.84, 33.35], [-2.28, 4.0, 32.05], [-2.46, 1.86, 30.89], [-2.2, 3.92, 29.59], [-8.1, 6.7, 40.86], [-7.9, 8.83, 39.68], [-8.1, 6.7, 38.37], [-7.9, 8.83, 37.11], [-8.1, 6.7, 35.85], [-7.9, 8.83, 34.58], [-8.09, 6.7, 33.32], [-7.9, 8.84, 32.06], [-8.19, 6.68, 30.8], [-7.93, 8.73, 29.49], [-1.66, 10.35, 40.86], [-6.16, 5.79, 39.68], [-1.66, 10.35, 38.37], [-6.16, 5.79, 37.11], [-1.66, 10.35, 35.85], [-6.16, 5.78, 34.58], [-1.66, 10.35, 33.31], [-6.17, 5.76, 32.04], [-1.6, 10.33, 30.71], [-6.24, 5.88, 29.55], [0.07, 7.31, 40.86], [0.28, 9.44, 39.68], [0.08, 7.31, 38.37], [0.28, 9.44, 37.11], [0.07, 7.31, 35.85], [0.28, 9.44, 34.58], [0.09, 7.31, 33.33], [0.29, 9.48, 32.03], [0.05, 7.35, 30.87], [0.51, 9.23, 29.34], [-5.54, 12.17, 40.86], [-0.55, 0.92, 39.68], [-5.54, 12.18, 38.37], [-0.55, 0.92, 37.11], [-5.54, 12.17, 35.85], [-0.54, 0.92, 34.58], [-5.53, 12.17, 33.29], [-0.55, 0.92, 32.07], [-5.59, 12.18, 30.66], [-0.66, 1.0, 29.55], [-3.81, 9.13, 40.86], [-3.6, 11.26, 39.68], [-3.8, 9.14, 38.37], [-3.6, 11.26, 37.11], [-3.81, 9.13, 35.85], [-3.6, 11.26, 34.57], [-3.82, 9.13, 33.33], [-3.59, 11.25, 32.01], [-3.76, 9.09, 30.83], [-3.57, 11.14, 29.52], [-2.08, 6.09, 40.86], [-1.87, 8.22, 39.68], [-2.07, 6.09, 38.37], [-1.87, 8.22, 37.11], [-2.08, 6.09, 35.85], [-1.87, 8.23, 34.59], [-2.07, 6.11, 33.31], [-1.86, 8.24, 32.08], [-2.14, 6.14, 30.74], [-1.86, 8.24, 29.47], [1.8, 4.27, 40.86], [2.01, 6.4, 39.68], [1.81, 4.27, 38.37], [2.01, 6.4, 37.11], [1.81, 4.27, 35.85], [2.02, 6.39, 34.57], [1.8, 4.27, 33.28], [2.03, 6.37, 32.03], [1.82, 4.25, 30.67], [1.91, 6.54, 29.48], [-5.96, 7.92, 40.86], [-5.75, 10.04, 39.68], [-5.95, 7.92, 38.37], [-5.75, 10.05, 37.11], [-5.96, 7.92, 35.85], [-5.75, 10.06, 34.56], [-5.95, 7.92, 33.34], [-5.74, 10.08, 31.98], [-5.97, 7.92, 30.89], [-5.64, 9.81, 29.4], [-0.34, 3.05, 40.86], [-0.13, 5.18, 39.68], [-0.34, 3.05, 38.37], [-0.13, 5.18, 37.11], [-0.34, 3.05, 35.85], [-0.13, 5.18, 34.57], [-0.35, 3.06, 33.32], [-0.14, 5.19, 32.02], [-0.3, 3.07, 30.78], [-0.17, 5.26, 29.5]], "relaxed_positions_A": [[-4.78, 10.77, 7.31], [-6.83, 9.76, 8.03], [-1.91, 6.52, 8.01], [-6.94, 7.62, 7.14], [1.19, 4.34, 9.36], [-6.18, 6.82, 9.25], [-3.58, 9.95, 9.46], [-3.76, 7.38, 9.59], [-7.21, 7.45, 11.36], [4.7, 6.68, 11.46], [2.36, 3.38, 11.48], [-4.69, 10.96, 11.61], [-3.51, 7.63, 13.4], [-1.2, 3.34, 13.53], [-5.94, 6.69, 13.53], [1.1, 4.08, 13.65], [-4.84, 10.77, 15.45], [2.36, 3.34, 15.57], [0.0, 0.0, 15.57], [-7.06, 7.63, 15.7], [1.24, 4.28, 17.5], [-5.94, 6.69, 17.62], [-3.59, 10.03, 17.62], [-3.65, 7.42, 17.74], [-7.2, 7.42, 19.54], [0.0, 0.0, 19.66], [2.36, 3.34, 19.66], [-4.7, 10.97, 19.79], [-3.51, 7.63, 21.59], [-1.2, 3.34, 21.71], [-5.94, 6.69, 21.71], [1.1, 4.08, 21.83], [-4.97, 10.79, 23.49], [2.3, 3.3, 23.76], [4.67, 6.71, 23.81], [-7.07, 7.62, 23.88], [1.12, 4.32, 25.57], [-5.79, 6.69, 25.68], [-3.69, 9.91, 25.55], [-3.49, 7.35, 26.0], [-6.36, 7.64, 27.9], [-8.49, 6.56, 28.24], [1.81, 4.23, 28.07], [-4.86, 11.19, 27.52], [-2.39, 4.08, 7.31], [0.28, 9.76, 8.03], [-9.01, 6.52, 8.01], [0.16, 7.62, 7.14], [-5.91, 4.34, 9.36], [0.92, 6.82, 9.25], [-1.19, 3.27, 9.46], [3.34, 7.38, 9.59], [-0.11, 7.45, 11.36], [-2.4, 6.68, 11.46], [-4.74, 3.38, 11.48], [-2.3, 4.27, 11.61], [-1.12, 0.94, 13.4], [-3.59, 10.03, 13.53], [1.16, 6.69, 13.53], [-1.29, 10.77, 13.65], [-2.45, 4.08, 15.45], [-0.03, 10.03, 15.57], [-2.39, 6.69, 15.57], [0.05, 7.63, 15.7], [-5.86, 4.28, 17.5], [1.16, 6.69, 17.62], [-1.2, 3.34, 17.62], [3.46, 7.42, 17.74], [-0.1, 7.42, 19.54], [-2.39, 6.69, 19.66], [-0.03, 10.03, 19.66], [-2.31, 4.28, 19.79], [-1.12, 0.94, 21.59], [-3.59, 10.03, 21.71], [1.16, 6.69, 21.71], [-1.29, 10.77, 21.83], [-2.49, 4.08, 23.55], [-0.03, 10.01, 23.73], [-2.35, 6.67, 23.75], [0.08, 7.64, 23.89], [-6.04, 4.3, 25.5], [1.31, 6.73, 25.76], [-1.28, 3.3, 25.73], [3.59, 7.43, 26.09], [0.05, 7.2, 27.88], [-2.19, 6.18, 28.17], [-1.3, 10.49, 28.06], [-3.05, 4.06, 27.48], [-4.22, 4.88, 40.93], [-4.01, 7.01, 39.75], [-4.21, 4.88, 38.45], [-4.01, 7.01, 37.18], [-4.22, 4.88, 35.92], [-4.01, 7.0, 34.64], [-4.22, 4.88, 33.35], [-4.02, 6.97, 32.08], [-4.22, 4.88, 30.7], [-4.09, 7.1, 29.49], [-2.49, 1.84, 40.93], [-2.28, 3.97, 39.75], [-2.48, 1.84, 38.45], [-2.28, 3.97, 37.18], [-2.48, 1.84, 35.92], [-2.28, 3.98, 34.63], [-2.48, 1.84, 33.39], [-2.27, 4.0, 32.08], [-2.46, 1.85, 30.92], [-2.18, 3.9, 29.62], [-8.1, 6.7, 40.93], [-7.89, 8.83, 39.75], [-8.09, 6.7, 38.45], [-7.89, 8.83, 37.18], [-8.1, 6.7, 35.92], [-7.89, 8.84, 34.64], [-8.09, 6.7, 33.36], [-7.89, 8.84, 32.1], [-8.17, 6.68, 30.82], [-7.91, 8.72, 29.51], [-1.65, 10.35, 40.93], [-6.16, 5.79, 39.75], [-1.65, 10.35, 38.45], [-6.16, 5.79, 37.18], [-1.65, 10.35, 35.92], [-6.15, 5.78, 34.64], [-1.66, 10.35, 33.35], [-6.17, 5.77, 32.08], [-1.58, 10.33, 30.73], [-6.22, 5.89, 29.58], [0.08, 7.31, 40.93], [0.29, 9.44, 39.75], [0.08, 7.31, 38.45], [0.29, 9.44, 37.18], [0.08, 7.31, 35.92], [0.28, 9.45, 34.63], [0.09, 7.32, 33.39], [0.3, 9.48, 32.06], [0.06, 7.34, 30.92], [0.52, 9.18, 29.37], [-5.53, 12.17, 40.93], [-0.54, 0.93, 39.75], [-5.53, 12.18, 38.45], [-0.54, 0.93, 37.18], [-5.53, 12.18, 35.92], [-0.54, 0.92, 34.64], [-5.52, 12.17, 33.33], [-0.54, 0.92, 32.11], [-5.58, 12.19, 30.67], [-0.65, 1.02, 29.59], [-3.8, 9.13, 40.93], [-3.59, 11.26, 39.75], [-3.8, 9.14, 38.45], [-3.59, 11.26, 37.18], [-3.8, 9.14, 35.92], [-3.59, 11.26, 34.63], [-3.81, 9.13, 33.37], [-3.59, 11.25, 32.04], [-3.75, 9.08, 30.84], [-3.56, 11.14, 29.55], [-2.07, 6.09, 40.93], [-1.86, 8.22, 39.75], [-2.07, 6.1, 38.45], [-1.86, 8.22, 37.18], [-2.07, 6.1, 35.92], [-1.86, 8.23, 34.65], [-2.07, 6.11, 33.36], [-1.85, 8.24, 32.11], [-2.13, 6.14, 30.77], [-1.83, 8.23, 29.48], [1.81, 4.27, 40.93], [2.02, 6.4, 39.75], [1.81, 4.27, 38.45], [2.02, 6.4, 37.18], [1.81, 4.27, 35.92], [2.03, 6.39, 34.63], [1.81, 4.27, 33.34], [2.03, 6.37, 32.06], [1.82, 4.26, 30.7], [1.9, 6.57, 29.5], [-5.95, 7.92, 40.93], [-5.74, 10.05, 39.75], [-5.95, 7.92, 38.45], [-5.74, 10.05, 37.18], [-5.95, 7.92, 35.92], [-5.75, 10.05, 34.62], [-5.95, 7.92, 33.38], [-5.74, 10.07, 32.02], [-5.96, 7.93, 30.91], [-5.65, 9.83, 29.45], [-0.34, 3.05, 40.93], [-0.13, 5.18, 39.75], [-0.33, 3.06, 38.45], [-0.13, 5.18, 37.18], [-0.34, 3.06, 35.92], [-0.12, 5.18, 34.63], [-0.34, 3.06, 33.37], [-0.14, 5.19, 32.07], [-0.28, 3.08, 30.81], [-0.17, 5.28, 29.53]], "largest_force_eV_per_A": 0.016}, "notes_on_the_results": {"warnings": ["r²SCAN all but closes CuInSe₂'s gap, so its edges are less sure.", "The Fermi level has reached r²SCAN's own conduction band, whose carriers hold it back, so the barriers are less sure. The edges are read just behind the relaxed atoms.", "A negative barrier's size isn't reliable, since the edges were corrected after the charge had settled, and the k-mesh misses the band's extremum. It means that there is little or no barrier, and that the other is about the gap.", "The joined cell has rearranged, moving an atom of In in CuInSe₂ by 1.4 Å, and another search could end elsewhere."]}, "run_times": ["structure search with the learned potential PET-MAD and D3 (198 atoms): 357 s on 16 vCPUs (AMD EPYC).", "r²SCAN+rVV10 potentials and edges of a bulk crystal in our DFT code (8 atoms): 10 s on 16 vCPUs (AMD EPYC).", "HSE06 band edges of a bulk crystal in our DFT code (8 atoms): 13 s on 16 vCPUs (AMD EPYC).", "r²SCAN+rVV10 relaxation of a slab in our DFT code, 3 runs (88 to 198 atoms): 91 to 1,588 s each on 16 vCPUs (AMD EPYC, Intel Xeon).", "r²SCAN+rVV10 single point of a slab in our DFT code (198 atoms): 562 s on 60 vCPUs (AMD EPYC).", "r²SCAN+rVV10 single point of a slab in our DFT code, 2 runs (88 to 110 atoms): 130 to 189 s each on 16 vCPUs (AMD EPYC)."]}